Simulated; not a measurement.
{"subject": "Diffusion of C in place of N, with one N vacancy, along the (11-21) twin boundary of TaN (WC type)", "series": ["Vacancies, alone or with a guest, diffusing along the (11-21) twin boundary of TaN (WC type), in which the moving element changes", "Diffusion of C in place of N, with one N vacancy, along grain boundaries of TaN (WC type), in which the boundary changes"], "method": "Plane-wave PAW r²SCAN, at a cutoff of 510 eV, with no spin–orbit coupling, zero-point energy, tunnelling or entropy. The periodic cell has 176 sites and one defect, 8.2 Å from its images. Its size is fixed, as are the atoms at its second boundary, 14.7 Å away. The perfect crystal's cell has 128 sites, and meshes that are about as dense. A learned potential proposed the defect's forms and the hops between them, some of several atoms at once, within about 4.5 Å of the boundary. An optimiser of ours then relaxed on r²SCAN's forces the forms that might be lowest, and the forms and saddles of the lowest routes, aiming at 0.03 eV/Å, on 6 k-points and with a Gaussian smearing of 0.25 eV. Those runs had no spin. It passed by those of the host's hops that the potential, corrected by the case's DFT results, put about 0.3 eV or more under their route's top. Hops in which atoms pass from site to site in a ring round the cell were left out. Each relaxed hop was traced from end to end, in steps that move no atom by more than about 1 Å, so a short one may have no points but its ends and its top. No frequencies were calculated. Each energy is a single point on 31 k-points, with a search for lower electronic states, extrapolated from a smearing of 0.15 eV. There the program solves a few k-points and interpolates to the rest, and the search's trials take a coarser mesh. The other methods are such single points on r²SCAN's deciding structures, on 31 k-points, scaled to their own volume of TaN: PBEsol (480 eV, lengths × 0.9954) and RPBE (480 eV, lengths × 1.0098). Lengths, charges and moments are r²SCAN's. A route is a chain of hops that carries C on without end, at least partly along the named direction, and its migration barrier is its highest point over that defect's lowest form. A guest and its vacancy or extra atom travel together, within about half the cell's width, so routes on which they part are left out. Of the host's atoms only N was sent from site to site, so forms and routes with antisites weren't sought, though any that turned up count. They could raise or lower the barrier. Each migration barrier counts from the lowest state in its own cell, so where the boundary binds the mover it can have a higher one than the crystal and still carry more.", "known_errors": "In random cases without a gap, a second search, twice as hard and on another potential, changed the easiest direction's value by 0.03 eV on average (2% of the mean value), and by over 0.1 eV in 4 of 32, and the other direction's by 0.02 eV on average (1% of the mean value), and by over 0.1 eV in 3 of 32. In tests, mostly of metals' grain boundaries, a new search in a cell of about twice the area changed the easiest direction's value by 0.15 eV on average (8% of the mean value), and by over 0.1 eV in 7 of 12, and the other direction's by 0.13 eV on average (6% of the mean value), and by over 0.1 eV in 3 of 11. One ordered boundary or interface at 0 K isn't a real one, which is more disordered and has many routes.", "lab_check": "Too few measurements could be compared to pass or fail our migration barriers in conducting compounds. The mean error of r²SCAN was 1.56 eV for 3 loosely measured activation energies of guests in films of TiN (205% of their size, with all of ours too high). Such measurements disagree widely, and a film may have open gaps between its grains.", "clean_boundary": {"method": "r²SCAN", "crystal": "WC type", "disorientation_deg": 78.97, "energy_J_m2": 2.446, "excess_volume_A": 0.28, "roomiest_hole_radius_A": 1.85, "roomiest_hole_radius_in_the_bulk_A": 1.84, "repeat_in_coincidence_cells": 1, "found_by": "A search of 649 trials on interatomic potentials, ranked by the learned PET-MAD, varied the grains' slide, the boundary's number of atoms and its repeat, at the crystal's composition. r²SCAN relaxed the lowest candidates, and this is the lowest of those that ended soundly, or the simplest that ties with it."}, "in_the_perfect_crystal": [{"defect": "C in place of N, with one N vacancy", "searched": {"PET-MAD": {"starts": 41, "forms": 10, "paths": 47}, "r²SCAN": {"forms": 8, "paths": 6}}, "forms": [{"form": "A", "C": {"neighbours_A": {"Ta": [2.22, 2.22, 2.22, 2.22, 2.23, 2.23]}, "next_atom_beyond_those_A": 2.89, "Voronoi_volume_A3": 11.0, "from_the_nearest_N_site_A": 0.03, "Bader_charge_e": -1.77}, "emptiest_N_site_before_it_was_emptied": {"neighbours_A": {"Ta": [2.23, 2.23, 2.23, 2.23, 2.23, 2.23]}, "next_atom_beyond_those_A": 2.88, "Voronoi_volume_A3": 10.8}, "nearest_atom_to_that_site_now_A": 2.24, "C_to_that_A": 2.91, "over_the_lowest_form_eV": {"r²SCAN": 0.0}}, {"form": "B", "C": {"neighbours_A": {"Ta": [2.21, 2.22, 2.22, 2.22, 2.22, 2.23]}, "next_atom_beyond_those_A": 2.89, "Voronoi_volume_A3": 10.7, "from_the_nearest_N_site_A": 0.0, "Bader_charge_e": -1.74}, "emptiest_N_site_before_it_was_emptied": {"neighbours_A": {"Ta": [2.23, 2.23, 2.23, 2.23, 2.23, 2.23]}, "next_atom_beyond_those_A": 2.88, "Voronoi_volume_A3": 10.8}, "nearest_atom_to_that_site_now_A": 2.24, "C_to_that_A": 4.12, "over_the_lowest_form_eV": {"r²SCAN": 0.03}}, {"form": "C", "C": {"neighbours_A": {"Ta": [2.22, 2.22, 2.22, 2.22, 2.22, 2.23]}, "next_atom_beyond_those_A": 2.89, "Voronoi_volume_A3": 10.8, "from_the_nearest_N_site_A": 0.0, "Bader_charge_e": -1.75}, "emptiest_N_site_before_it_was_emptied": {"neighbours_A": {"Ta": [2.23, 2.23, 2.23, 2.23, 2.23, 2.23]}, "next_atom_beyond_those_A": 2.88, "Voronoi_volume_A3": 10.8}, "nearest_atom_to_that_site_now_A": 2.24, "C_to_that_A": 5.87, "over_the_lowest_form_eV": {"r²SCAN": 0.05}}, {"form": "D", "C": {"neighbours_A": {"Ta": [2.22, 2.22, 2.22, 2.22, 2.22, 2.22]}, "next_atom_beyond_those_A": 2.89, "Voronoi_volume_A3": 10.8, "from_the_nearest_N_site_A": 0.0, "Bader_charge_e": -1.76}, "emptiest_N_site_before_it_was_emptied": {"neighbours_A": {"Ta": [2.23, 2.23, 2.23, 2.23, 2.23, 2.23]}, "next_atom_beyond_those_A": 2.88, "Voronoi_volume_A3": 10.8}, "nearest_atom_to_that_site_now_A": 2.24, "C_to_that_A": 5.09, "over_the_lowest_form_eV": {"r²SCAN": 0.07}}], "main_hops": [{"hop": 1, "between_forms": ["A", "A"], "atoms_that_move_A": [["C", 2.89]], "C_at_the_top": {"neighbours_A": {"Ta": [2.07, 2.07, 2.23, 2.23, 2.45, 2.45], "N": [2.2]}, "next_atom_beyond_those_A": 3.13, "Voronoi_volume_A3": 11.2, "Bader_charge_e": -1.83}, "top_over_its_two_ends_eV": {"r²SCAN": [4.22, 4.22]}, "top_over_the_lowest_form_eV": {"r²SCAN": 4.22}}, {"hop": 2, "between_forms": ["C", "one that isn't listed"], "atoms_that_move_A": [["N", 2.91]], "N_at_the_top": {"neighbours_A": {"Ta": [2.04, 2.04, 2.23, 2.23, 2.47, 2.48], "N": [2.25]}, "next_atom_beyond_those_A": 3.05, "Voronoi_volume_A3": 11.2, "Bader_charge_e": -1.74}, "top_over_the_lowest_form_eV": {"r²SCAN": 4.52}}, {"hop": 3, "between_forms": ["C", "D"], "atoms_that_move_A": [["N", 2.91]], "N_at_the_top": {"neighbours_A": {"Ta": [2.04, 2.04, 2.23, 2.23, 2.47, 2.47], "N": [2.24]}, "next_atom_beyond_those_A": 3.06, "Voronoi_volume_A3": 11.2, "Bader_charge_e": -1.73}, "top_over_its_two_ends_eV": {"r²SCAN": [4.51, 4.48]}, "top_over_the_lowest_form_eV": {"r²SCAN": 4.56}}], "lowest_route_in_any_direction": {"hops_in_a_repeat": 7, "repeat_A": 2.93, "highest_hop": 3, "migration_barrier_eV": {"r²SCAN": 4.56, "PBEsol": 4.08, "RPBE": 3.98}}}], "at_the_boundary": [{"defect": "C in place of N, with one N vacancy", "searched": {"PET-MAD": {"starts": 104, "forms": 77, "paths": 297}, "r²SCAN": {"forms": 32, "paths": 15, "further_tops_looked_at": 9}}, "forms": [{"form": "A", "C": {"height_A": 0.02, "neighbours_A": {"Ta": [2.12, 2.15, 2.35, 2.38, 2.38, 2.4]}, "next_atom_beyond_those_A": 2.94, "Voronoi_volume_A3": 12.3, "from_the_nearest_N_site_A": 0.06, "Bader_charge_e": -1.78}, "emptiest_N_site_before_it_was_emptied": {"height_A": 1.52, "neighbours_A": {"Ta": [2.14, 2.17, 2.21, 2.23, 2.24]}, "next_atom_beyond_those_A": 2.8, "Voronoi_volume_A3": 11.6}, "nearest_atom_to_that_site_now_A": 2.15, "C_to_that_A": 2.82, "over_the_lowest_form_eV": {"r²SCAN": 0.0}}, {"form": "B", "C": {"height_A": 2.72, "neighbours_A": {"Ta": [2.19, 2.22, 2.23, 2.23, 2.24, 2.25]}, "next_atom_beyond_those_A": 2.83, "Voronoi_volume_A3": 11.0, "from_the_nearest_N_site_A": 0.04, "Bader_charge_e": -1.77}, "emptiest_N_site_before_it_was_emptied": {"height_A": 1.52, "neighbours_A": {"Ta": [2.14, 2.17, 2.21, 2.23, 2.24]}, "next_atom_beyond_those_A": 2.8, "Voronoi_volume_A3": 11.6}, "nearest_atom_to_that_site_now_A": 2.15, "C_to_that_A": 2.87, "over_the_lowest_form_eV": {"r²SCAN": 0.03}}, {"form": "C", "C": {"height_A": 2.74, "neighbours_A": {"Ta": [2.2, 2.21, 2.23, 2.23, 2.23, 2.24]}, "next_atom_beyond_those_A": 2.82, "Voronoi_volume_A3": 10.8, "from_the_nearest_N_site_A": 0.02, "Bader_charge_e": -1.74}, "emptiest_N_site_before_it_was_emptied": {"height_A": 1.52, "neighbours_A": {"Ta": [2.14, 2.17, 2.21, 2.23, 2.24]}, "next_atom_beyond_those_A": 2.8, "Voronoi_volume_A3": 11.6}, "nearest_atom_to_that_site_now_A": 2.16, "C_to_that_A": 4.12, "over_the_lowest_form_eV": {"r²SCAN": 0.06}}, {"form": "D", "C": {"height_A": 2.72, "neighbours_A": {"Ta": [2.22, 2.22, 2.22, 2.23, 2.23, 2.24]}, "next_atom_beyond_those_A": 2.91, "Voronoi_volume_A3": 10.9, "from_the_nearest_N_site_A": 0.03, "Bader_charge_e": -1.77}, "emptiest_N_site_before_it_was_emptied": {"height_A": 1.52, "neighbours_A": {"Ta": [2.14, 2.17, 2.21, 2.23, 2.24]}, "next_atom_beyond_those_A": 2.8, "Voronoi_volume_A3": 11.6}, "nearest_atom_to_that_site_now_A": 2.16, "C_to_that_A": 2.81, "over_the_lowest_form_eV": {"r²SCAN": 0.07}}, {"form": "E", "C": {"height_A": 0.01, "neighbours_A": {"Ta": [2.12, 2.14, 2.34, 2.36, 2.37, 2.42]}, "next_atom_beyond_those_A": 2.89, "Voronoi_volume_A3": 11.7, "from_the_nearest_N_site_A": 0.05, "Bader_charge_e": -1.77}, "emptiest_N_site_before_it_was_emptied": {"height_A": 1.52, "neighbours_A": {"Ta": [2.14, 2.17, 2.21, 2.23, 2.24]}, "next_atom_beyond_those_A": 2.8, "Voronoi_volume_A3": 11.6}, "nearest_atom_to_that_site_now_A": 2.15, "C_to_that_A": 3.19, "over_the_lowest_form_eV": {"r²SCAN": 0.13}}, {"form": "F", "C": {"height_A": 1.39, "neighbours_A": {"Ta": [2.2, 2.23, 2.23, 2.23, 2.23]}, "next_atom_beyond_those_A": 2.71, "Voronoi_volume_A3": 12.0, "from_the_nearest_N_site_A": 0.16, "Bader_charge_e": -1.73}, "emptiest_N_site_before_it_was_emptied": {"height_A": 1.52, "neighbours_A": {"Ta": [2.14, 2.17, 2.21, 2.23, 2.24]}, "next_atom_beyond_those_A": 2.8, "Voronoi_volume_A3": 11.6}, "nearest_atom_to_that_site_now_A": 2.13, "C_to_that_A": 2.94, "over_the_lowest_form_eV": {"r²SCAN": 0.14}}, {"form": "G", "C": {"height_A": 0.01, "neighbours_A": {"Ta": [2.12, 2.15, 2.35, 2.36, 2.4, 2.42]}, "next_atom_beyond_those_A": 2.84, "Voronoi_volume_A3": 11.7, "from_the_nearest_N_site_A": 0.06, "Bader_charge_e": -1.73}, "emptiest_N_site_before_it_was_emptied": {"height_A": 0.0, "neighbours_A": {"Ta": [2.11, 2.11, 2.39, 2.39, 2.4, 2.4]}, "next_atom_beyond_those_A": 2.88, "Voronoi_volume_A3": 11.7}, "nearest_atom_to_that_site_now_A": 2.0, "C_to_that_A": 4.07, "over_the_lowest_form_eV": {"r²SCAN": 0.34}}, {"form": "H", "C": {"height_A": 1.45, "neighbours_A": {"Ta": [2.18, 2.19, 2.23, 2.23, 2.24]}, "next_atom_beyond_those_A": 2.84, "Voronoi_volume_A3": 11.6, "from_the_nearest_N_site_A": 0.08, "Bader_charge_e": -1.74}, "emptiest_N_site_before_it_was_emptied": {"height_A": 2.75, "neighbours_A": {"Ta": [2.2, 2.23, 2.23, 2.23, 2.23, 2.23]}, "next_atom_beyond_those_A": 2.8, "Voronoi_volume_A3": 10.8}, "nearest_atom_to_that_site_now_A": 2.24, "C_to_that_A": 2.85, "over_the_lowest_form_eV": {"r²SCAN": 1.63}}], "main_hops": [{"hop": 1, "between_forms": ["F", "F"], "atoms_that_move_A": [["C", 2.82]], "C_at_the_top": {"height_A": 0.0, "neighbours_A": {"Ta": [2.24, 2.24, 2.28, 2.28]}, "next_atom_beyond_those_A": 2.7, "Voronoi_volume_A3": 13.5, "Bader_charge_e": -1.61}, "top_over_its_two_ends_eV": {"r²SCAN": [3.13, 3.13]}, "top_over_the_lowest_form_eV": {"r²SCAN": 3.27}}, {"hop": 2, "between_forms": ["G", "E"], "atoms_that_move_A": [["N", 3.05]], "N_at_the_top": {"height_A": 0.73, "neighbours_A": {"Ta": [1.86, 1.92, 1.93]}, "next_atom_beyond_those_A": 2.72, "Voronoi_volume_A3": 13.4, "Bader_charge_e": -1.58}, "top_over_its_two_ends_eV": {"r²SCAN": [3.43, 3.65]}, "top_over_the_lowest_form_eV": {"r²SCAN": 3.78}}, {"hop": 3, "between_forms": ["one that isn't listed", "H"], "atoms_that_move_A": [["N", 2.86]], "N_at_the_top": {"height_A": 1.58, "neighbours_A": {"Ta": [2.05, 2.07, 2.08]}, "next_atom_beyond_those_A": 2.32, "Voronoi_volume_A3": 12.3, "Bader_charge_e": -1.67}, "top_over_the_lowest_form_eV": {"r²SCAN": 4.46}}, {"hop": 4, "between_forms": ["D", "H"], "atoms_that_move_A": [["C", 2.86]], "C_at_the_top": {"height_A": 1.55, "neighbours_A": {"Ta": [2.02, 2.02]}, "next_atom_beyond_those_A": 2.27, "Voronoi_volume_A3": 14.2, "Bader_charge_e": -1.61}, "top_over_its_two_ends_eV": {"r²SCAN": [4.47, 2.91]}, "top_over_the_lowest_form_eV": {"r²SCAN": 4.54}}], "lowest_route_along_[1-100]": {"hops_in_a_repeat": 11, "repeat_A": {"[1-100]": 5.09, "[11-2-6]": 0.0}, "highest_hop": 2, "migration_barrier_eV": {"r²SCAN": 3.78, "PBEsol": 3.76, "RPBE": 3.28}}, "lowest_route_along_[11-2-6]": {"hops_in_a_repeat": 14, "repeat_A": {"[1-100]": 2.54, "[11-2-6]": 3.24}, "highest_hop": 4, "migration_barrier_eV": {"r²SCAN": 4.54, "PBEsol": 4.32, "RPBE": 4.06}}}], "result": {"in the perfect crystal": {"migration_barrier_eV": {"r²SCAN": 4.56, "PBEsol": 4.08, "RPBE": 3.98}}, "along [1-100]": {"migration_barrier_eV": {"r²SCAN": 3.78, "PBEsol": 3.76, "RPBE": 3.28}}, "along [11-2-6]": {"migration_barrier_eV": {"r²SCAN": 4.54, "PBEsol": 4.32, "RPBE": 4.06}}, "segregation_energy_eV_negative_if_bound": {"r²SCAN": -1.45, "PBEsol": -1.46, "RPBE": -1.31}, "easiest_top_over_the_lowest_state_in_the_perfect_crystal_eV": {"r²SCAN": 2.32, "PBEsol": 2.3, "RPBE": 1.96}, "easiest_direction_less_the_perfect_crystal_eV": {"r²SCAN": -0.78, "PBEsol": -0.32, "RPBE": -0.7}, "agreement": "The methods agree on the sign. In r²SCAN, PBEsol and RPBE the migration barrier is lower along the boundary. They span 0.46 eV, or 59% of the largest.", "with_the_segregation_energy_counted": {"about": "That difference plus the segregation energy is the change in the activation energy of the flux that this defect carries, while it's dilute and in equilibrium with the perfect crystal. A strongly bound one soon fills its sites, and then gains less. Another defect may carry more.", "easiest_direction_less_the_perfect_crystal_eV": {"r²SCAN": -2.24, "PBEsol": -1.78, "RPBE": -2.01}, "agreement": "The methods agree on the sign. In r²SCAN, PBEsol and RPBE that flux has a lower activation energy along the boundary. They span 0.46 eV, or 21% of the largest."}, "log10_rates": {"about": "The common logarithm of (kT/h) exp(−E/kT), per second, with that migration barrier as E. The prefactor is assumed, and entropies and correlation are left out, so it may be off by a few powers of ten. It's for a defect that is already there.", "at_100_C": {"easiest direction": {"r²SCAN": -38.2, "PBEsol": -37.9, "RPBE": -31.4, "spread": 6.8}, "perfect crystal": {"r²SCAN": -48.7, "PBEsol": -42.2, "RPBE": -40.9, "spread": 7.8}}, "at_400_C": {"easiest direction": {"r²SCAN": -15.2, "PBEsol": -15.0, "RPBE": -11.4, "spread": 3.8}, "perfect crystal": {"r²SCAN": -21.0, "PBEsol": -17.4, "RPBE": -16.7, "spread": 4.3}}}}, "structures": {"of": "C in place of N, with one N vacancy, at the boundary, relaxed in r²SCAN", "cell_A": [[5.0862, 6.4738, 0.0], [-5.0862, 6.4738, 0.0], [0.0, 0.0, 29.3503]], "boundary_at_z_A": 14.68, "symbols": "Ta Ta Ta Ta Ta Ta Ta Ta N N N N N N N N N N N N Ta Ta Ta Ta Ta Ta Ta Ta Ta Ta Ta Ta Ta Ta Ta Ta Ta Ta Ta Ta Ta Ta Ta Ta Ta Ta Ta Ta Ta Ta Ta Ta Ta Ta Ta Ta Ta Ta Ta Ta Ta Ta Ta Ta Ta Ta Ta Ta Ta Ta Ta Ta Ta Ta Ta Ta Ta Ta Ta Ta Ta Ta Ta Ta Ta Ta Ta Ta Ta Ta Ta Ta Ta Ta Ta Ta Ta Ta Ta Ta N N N N N N N N N N N N N N N N N N N N N N N N N N N N N N N N N N N N N N N N N N N N N N N N N N N N N N N N N N N N N N N N N N N N N N N N N N C", "lowest_form_A": [[1.46, 3.14, 0.83], [-1.46, 3.14, 28.52], [-1.08, 6.38, 0.83], [-4.0, 6.38, 28.52], [4.0, 6.38, 0.83], [1.08, 6.38, 28.52], [1.46, 9.62, 0.83], [-1.46, 9.62, 28.52], [0.0, 4.42, 0.0], [-0.19, 1.8, 1.52], [0.19, 1.8, 27.83], [-2.54, 7.65, 0.0], [-2.73, 5.04, 1.52], [-2.36, 5.04, 27.83], [2.54, 7.65, 0.0], [2.36, 5.04, 1.52], [2.73, 5.04, 27.83], [-0.0, 10.89, 0.0], [-0.19, 8.28, 1.52], [0.19, 8.28, 27.83], [-1.03, 3.8, 2.08], [1.52, 4.49, 3.41], [-1.02, 5.15, 4.72], [-1.02, 2.58, 6.03], [1.52, 3.25, 7.34], [-1.02, 3.92, 8.64], [-1.01, 1.35, 9.96], [1.52, 2.03, 11.26], [-1.01, 2.68, 12.6], [1.41, 3.46, 13.89], [-1.46, 3.3, 15.52], [1.03, 2.64, 16.74], [-1.52, 1.97, 18.09], [1.02, 1.32, 19.4], [1.02, 3.89, 20.7], [-1.52, 3.22, 22.02], [1.02, 2.56, 23.32], [1.02, 5.13, 24.63], [-1.52, 4.47, 25.94], [1.03, 3.8, 27.27], [-3.57, 7.04, 2.08], [-1.02, 7.72, 3.41], [-3.56, 8.38, 4.72], [-3.56, 5.82, 6.03], [-1.02, 6.49, 7.34], [-3.56, 7.15, 8.65], [-3.56, 4.59, 9.95], [-1.02, 5.26, 11.26], [-3.55, 5.91, 12.6], [-1.06, 6.57, 13.85], [-4.0, 6.54, 15.52], [-1.51, 5.89, 16.76], [-4.07, 5.21, 18.09], [-1.52, 4.55, 19.4], [-1.52, 7.12, 20.7], [-4.06, 6.46, 22.01], [-1.52, 5.8, 23.32], [-1.52, 8.37, 24.63], [-4.07, 7.71, 25.94], [-1.51, 7.04, 27.27], [1.51, 7.04, 2.08], [4.07, 7.72, 3.41], [1.52, 8.38, 4.72], [1.52, 5.82, 6.03], [4.07, 6.49, 7.34], [1.52, 7.16, 8.64], [1.52, 4.59, 9.96], [4.07, 5.24, 11.27], [1.52, 5.95, 12.57], [4.01, 6.59, 13.85], [1.07, 6.56, 15.51], [3.57, 5.89, 16.76], [1.02, 5.21, 18.08], [3.56, 4.55, 19.4], [3.56, 7.12, 20.71], [1.02, 6.46, 22.01], [3.56, 5.8, 23.32], [3.56, 8.37, 24.63], [1.02, 7.71, 25.94], [3.57, 7.04, 27.27], [-1.03, 10.28, 2.08], [1.52, 10.96, 3.41], [-1.02, 11.62, 4.72], [-1.02, 9.06, 6.03], [1.52, 9.72, 7.33], [-1.02, 10.4, 8.64], [-1.03, 7.83, 9.96], [1.52, 8.49, 11.26], [-1.05, 9.15, 12.59], [1.46, 9.81, 13.84], [-1.47, 9.77, 15.49], [1.03, 9.13, 16.76], [-1.52, 8.45, 18.09], [1.02, 7.79, 19.4], [1.02, 10.36, 20.71], [-1.52, 9.7, 22.01], [1.02, 9.03, 23.32], [1.02, 11.61, 24.63], [-1.52, 10.95, 25.94], [1.03, 10.27, 27.27], [-0.18, 5.76, 2.75], [-0.18, 3.19, 4.07], [-0.17, 0.62, 5.37], [-0.17, 4.54, 6.68], [-0.17, 1.96, 7.99], [-0.17, 5.88, 9.3], [-0.17, 3.3, 10.6], [-0.16, 0.73, 11.92], [-0.18, 4.72, 13.13], [0.19, 4.64, 16.18], [0.19, 0.69, 17.44], [0.18, 3.27, 18.74], [0.18, 5.84, 20.05], [0.18, 1.94, 21.36], [0.18, 4.51, 22.67], [0.18, 0.61, 23.98], [0.18, 3.18, 25.28], [0.18, 5.75, 26.6], [-2.73, 9.0, 2.75], [-2.72, 6.43, 4.07], [-2.72, 3.86, 5.37], [-2.72, 7.77, 6.68], [-2.72, 5.2, 7.99], [-2.72, 9.11, 9.3], [-2.72, 6.55, 10.61], [-2.73, 3.98, 11.92], [-2.53, 5.29, 14.66], [-2.36, 7.87, 16.2], [-2.36, 3.93, 17.44], [-2.36, 6.5, 18.75], [-2.37, 9.08, 20.05], [-2.37, 5.17, 21.36], [-2.37, 7.75, 22.67], [-2.37, 3.84, 23.98], [-2.36, 6.42, 25.28], [-2.36, 8.99, 26.6], [2.36, 9.0, 2.75], [2.37, 6.43, 4.07], [2.37, 3.86, 5.37], [2.37, 7.77, 6.68], [2.37, 5.2, 7.99], [2.37, 9.11, 9.3], [2.37, 6.55, 10.6], [2.36, 3.99, 11.92], [2.35, 7.93, 13.14], [2.56, 5.31, 14.69], [2.72, 7.88, 16.22], [2.73, 3.94, 17.42], [2.72, 6.5, 18.75], [2.72, 9.08, 20.06], [2.72, 5.17, 21.36], [2.72, 7.75, 22.67], [2.72, 3.84, 23.98], [2.72, 6.42, 25.28], [2.73, 8.99, 26.6], [-0.18, 12.23, 2.75], [-0.18, 9.67, 4.07], [-0.17, 7.1, 5.37], [-0.17, 11.01, 6.68], [-0.17, 8.44, 7.99], [-0.17, 12.35, 9.3], [-0.17, 9.78, 10.59], [-0.19, 7.22, 11.93], [-0.19, 11.16, 13.16], [0.03, 8.52, 14.7], [0.18, 11.12, 16.2], [0.19, 7.17, 17.43], [0.18, 9.74, 18.75], [0.18, 12.32, 20.06], [0.18, 8.41, 21.36], [0.18, 10.98, 22.67], [0.18, 7.08, 23.98], [0.18, 9.65, 25.28], [0.18, 12.23, 26.6], [0.04, 2.02, 14.66]], "top_of_the_easiest_route_A": [[1.46, 3.14, 0.83], [-1.46, 3.14, 28.52], [-1.08, 6.38, 0.83], [-4.0, 6.38, 28.52], [4.0, 6.38, 0.83], [1.08, 6.38, 28.52], [1.46, 9.62, 0.83], [-1.46, 9.62, 28.52], [0.0, 4.42, 0.0], [-0.19, 1.8, 1.52], [0.19, 1.8, 27.83], [-2.54, 7.65, 0.0], [-2.73, 5.04, 1.52], [-2.36, 5.04, 27.83], [2.54, 7.65, 0.0], [2.36, 5.04, 1.52], [2.73, 5.04, 27.83], [0.0, 10.89, 0.0], [-0.19, 8.28, 1.52], [0.19, 8.28, 27.83], [-1.03, 3.8, 2.07], [1.52, 4.47, 3.4], [-1.03, 5.12, 4.7], [-1.03, 2.55, 6.01], [1.51, 3.21, 7.31], [-1.04, 3.87, 8.62], [-1.04, 1.3, 9.93], [1.5, 1.96, 11.22], [-1.04, 2.63, 12.6], [1.48, 3.24, 13.84], [-1.44, 3.35, 15.52], [1.04, 2.74, 16.76], [-1.51, 2.03, 18.12], [1.04, 1.38, 19.41], [1.04, 3.94, 20.74], [-1.51, 3.26, 22.05], [1.03, 2.59, 23.34], [1.03, 5.16, 24.65], [-1.52, 4.49, 25.95], [1.03, 3.8, 27.28], [-3.58, 7.03, 2.07], [-1.03, 7.71, 3.4], [-3.57, 8.36, 4.7], [-3.58, 5.79, 6.01], [-1.03, 6.45, 7.31], [-3.58, 7.11, 8.61], [-3.58, 4.53, 9.91], [-1.04, 5.18, 11.21], [-3.61, 5.87, 12.5], [-1.12, 6.41, 13.77], [-4.04, 6.66, 15.49], [-1.42, 5.89, 16.96], [-4.05, 5.28, 18.12], [-1.51, 4.58, 19.47], [-1.51, 7.17, 20.74], [-4.05, 6.5, 22.03], [-1.51, 5.83, 23.34], [-1.51, 8.39, 24.65], [-4.06, 7.73, 25.95], [-1.51, 7.04, 27.28], [1.51, 7.03, 2.07], [4.06, 7.71, 3.4], [1.51, 8.36, 4.7], [1.51, 5.79, 6.01], [4.05, 6.45, 7.31], [1.5, 7.11, 8.62], [1.5, 4.54, 9.92], [4.03, 5.19, 11.22], [1.49, 5.86, 12.57], [3.99, 6.51, 13.8], [1.13, 6.61, 15.51], [3.59, 5.96, 16.79], [1.08, 5.27, 18.13], [3.59, 4.62, 19.42], [3.58, 7.17, 20.73], [1.03, 6.5, 22.04], [3.58, 5.83, 23.34], [3.57, 8.39, 24.65], [1.02, 7.73, 25.95], [3.57, 7.04, 27.28], [-1.03, 10.27, 2.07], [1.52, 10.94, 3.4], [-1.03, 11.6, 4.7], [-1.03, 9.02, 6.01], [1.51, 9.68, 7.31], [-1.04, 10.34, 8.62], [-1.04, 7.77, 9.92], [1.5, 8.43, 11.23], [-1.05, 9.1, 12.57], [1.45, 9.78, 13.79], [-1.42, 9.91, 15.5], [1.03, 9.19, 16.77], [-1.51, 8.55, 18.11], [1.03, 7.85, 19.42], [1.03, 10.41, 20.73], [-1.51, 9.74, 22.04], [1.03, 9.06, 23.34], [1.03, 11.63, 24.65], [-1.52, 10.96, 25.95], [1.03, 10.28, 27.28], [-0.19, 5.75, 2.74], [-0.19, 3.17, 4.06], [-0.18, 0.6, 5.36], [-0.19, 4.5, 6.66], [-0.19, 1.92, 7.96], [-0.19, 5.82, 9.26], [-0.2, 3.25, 10.57], [-0.22, 0.69, 11.88], [-0.2, 4.6, 13.13], [0.2, 4.74, 16.24], [0.2, 0.77, 17.44], [0.19, 3.33, 18.79], [0.19, 5.89, 20.09], [0.19, 1.98, 21.38], [0.19, 4.55, 22.69], [0.18, 0.63, 23.99], [0.18, 3.2, 25.3], [0.19, 5.76, 26.61], [-2.73, 8.99, 2.74], [-2.73, 6.41, 4.06], [-2.73, 3.83, 5.36], [-2.73, 7.74, 6.66], [-2.73, 5.16, 7.96], [-2.73, 9.06, 9.26], [-2.74, 6.48, 10.55], [-2.76, 3.91, 11.87], [-2.73, 7.87, 13.06], [-2.1, 6.65, 15.4], [-2.34, 3.98, 17.48], [-2.34, 6.57, 18.79], [-2.35, 9.13, 20.08], [-2.36, 5.22, 21.4], [-2.36, 7.78, 22.69], [-2.36, 3.87, 24.0], [-2.36, 6.44, 25.3], [-2.36, 9.0, 26.61], [2.36, 8.99, 2.74], [2.36, 6.41, 4.06], [2.36, 3.83, 5.36], [2.36, 7.74, 6.66], [2.35, 5.16, 7.96], [2.35, 9.06, 9.27], [2.34, 6.48, 10.58], [2.35, 3.91, 11.89], [2.34, 7.85, 13.12], [2.54, 5.3, 14.69], [2.71, 7.95, 16.24], [2.75, 4.03, 17.45], [2.74, 6.57, 18.78], [2.73, 9.12, 20.09], [2.73, 5.22, 21.38], [2.73, 7.78, 22.69], [2.73, 3.87, 23.99], [2.73, 6.44, 25.3], [2.73, 9.0, 26.61], [-0.19, 12.22, 2.74], [-0.19, 9.65, 4.06], [-0.18, 7.07, 5.36], [-0.19, 10.97, 6.66], [-0.19, 8.4, 7.96], [-0.2, 12.3, 9.26], [-0.2, 9.72, 10.57], [-0.2, 7.15, 11.89], [-0.2, 11.1, 13.09], [-0.01, 8.57, 14.74], [0.21, 11.21, 16.22], [0.2, 7.24, 17.46], [0.19, 9.8, 18.77], [0.19, 12.37, 20.07], [0.19, 8.45, 21.38], [0.18, 11.02, 22.69], [0.18, 7.11, 23.99], [0.18, 9.67, 25.3], [0.19, 12.24, 26.61], [-0.04, 1.99, 14.67]]}, "run_times": ["search for forms and paths on the learned potential PET-MAD (175 atoms): 5,417 s on 16 vCPUs (AMD EPYC).", "r²SCAN relaxations of forms, paths and saddles in the DFT code, 17 runs (175 atoms): 22 to 192 s each on one H100.", "force constants on the learned potential PET-MAD, from which DFT's optimiser starts, 16 runs (175 atoms): 47 to 218 s each on 8 vCPUs (AMD EPYC, Intel Xeon).", "search for forms and paths on the learned potential PET-MAD, 15 runs (127 to 175 atoms): 3 to 419 s each on 8 vCPUs (AMD EPYC, Intel Xeon).", "r²SCAN single point, with a search for lower electronic states, in the DFT code, 19 runs (127 to 175 atoms): 36 to 97 s each on one H100.", "PBEsol stresses of the perfect crystal, for its lattice, in the DFT code (2 atoms): 7 s on 16 vCPUs (AMD EPYC).", "PBEsol single point, with a search for lower electronic states, in the DFT code, 8 runs (127 to 175 atoms): 28 to 38 s each on one H100.", "RPBE stresses of the perfect crystal, for its lattice, in the DFT code (2 atoms): 10 s on 16 vCPUs (AMD EPYC).", "RPBE single point, with a search for lower electronic states, in the DFT code, 8 runs (127 to 175 atoms): 24 to 40 s each on one H100.", "r²SCAN single point, with a search for lower electronic states, in the DFT code, 2 runs (128 to 176 atoms): 491 to 1,154 s each on 16 vCPUs (AMD EPYC, Intel Xeon).", "PBEsol single point, with a search for lower electronic states, in the DFT code, 2 runs (128 to 176 atoms): 308 to 2,085 s each on 16 vCPUs (AMD EPYC, AMD EPYC 9755).", "RPBE single point, with a search for lower electronic states, in the DFT code, 2 runs (128 to 176 atoms): 261 to 969 s each on 16 vCPUs (AMD EPYC, Intel Xeon 6975P-C).", "r²SCAN relaxations of forms, paths and saddles in the DFT code, 15 runs (127 atoms): 316 to 2,397 s each on 8 vCPUs (AMD EPYC 9755, Intel Xeon)."]}